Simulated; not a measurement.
{"formula": "W13Mn3", "space_group": "Amm2", "property": "magnetic ground state among collinear orders", "method": {"name": "r²SCAN", "program": "dft", "known_error": "On metals of V to Ni other than oxides and halides in our tests, it told rightly whether a magnet has a net moment or is an antiferromagnet in 82 of 96, made strong magnets' net moments 14% too large on average, and gave moments to 13 of 22 that have no magnetic order. Its competing phases and elements may have used any of our builds. Put on one zero, their energies agreed within 0.13 meV per atom in nine of ten, but about one magnetic run in fifty ended in another state."}, "notes": ["The moments are spins alone, and a site's is that within a sphere whose radius is about 0.4 of its atom's shortest bond.", "A label such as W1 counts that element's sites, in the structure's order.", "The values with spin–orbit coupling rest on a further run, with no atom moved and the spins started along c. All the others leave it out.", "The polarisation is averaged over about 0.1 eV.", "Moments that are too large can reverse the polarisation's sign, as they do in iron.", "In our tests r²SCAN made most magnetic metals' net moments too large, a few by over half. A weak moment can be several times too large, and even a large one may not be real."], "caution": "Some of these results are doubtful; see the notes after them.", "structure": {"cell": {"a": 6.29, "b": 8.809, "c": 8.863}, "sites": [["W", "2a", 0, 0, -0.0044], ["W", "2a", 0, 0, 0.5], ["W", "2b", 0.5, 0, 0.4973], ["W", "4c", 0.2517, 0, 0.2448], ["W", "4d", 0, 0.2509, 0.2466], ["W", "4e", 0.5, 0.2533, 0.2476], ["W", "8f", 0.2501, 0.251, 0.496], ["Mn", "2b", 0.5, 0, -0.0054], ["Mn", "4c", 0.2482, 0, 0.7458]], "relaxed_in": "r²SCAN", "starting_structure": "a guess, made by putting other elements into a known structure and scaling its cell"}, "values": {"magnetic_order": "ferromagnetic", "kind_of_order_is_decided_in_this_method": true, "net_moment_μB_per_formula_unit": 6.19, "magnetisation_T": 0.29, "site_moments_μB": {"W1": -0.13, "W2": -0.15, "W3": -0.22, "W5": -0.21, "W6": -0.18, "W7": -0.04, "Mn1": 2.87, "Mn2": 2.77}, "spin_polarisation_at_fermi_level_percent": 35, "with_spin_orbit": {"sizes_of_spin_moments_μB": {"W": {"from": 0.04, "to": 0.21}, "Mn": {"from": 2.8, "to": 2.91}}, "net_spin_moment_μB_per_formula_unit": 6.39}, "without_it_on_the_same_k_points": {"sizes_of_spin_moments_μB": {"W": {"from": 0.03, "to": 0.21}, "Mn": {"from": 2.79, "to": 2.9}}, "net_spin_moment_μB_per_formula_unit": 6.3}, "list_of_orders": [{"order": "parallel spins", "energy_meV_per_magnetic_atom": 0}, {"order": "spins opposed in none of the Mn1–Mn2 pairs at 2.71 Å, none of the Mn2–Mn2 pairs at 3.12 Å, 1/3 of the Mn1–Mn2 pairs at 5.19 Å and all at 6.84 Å", "energy_meV_per_magnetic_atom": 10.5}, {"order": "spins opposed in none of the Mn1–Mn2 pairs at 2.71 Å, none of the Mn2–Mn2 pairs at 3.12 Å, 1/3 of the Mn1–Mn2 pairs at 5.19 Å and none at 6.84 Å", "energy_meV_per_magnetic_atom": 22}, {"order": "spins opposed in all of the Mn1–Mn2 pairs at 2.71 Å, none of the Mn2–Mn2 pairs at 3.12 Å, all of the Mn1–Mn2 pairs at 5.19 Å and all at 6.84 Å", "energy_meV_per_magnetic_atom": 60}]}, "ground_state": {"method": "r²SCAN", "program": "dft", "energy_above_hull_meV_per_atom": 113}, "notes_on_the_results": {"notes": ["By their coarse meshes of k-points, the list's energies can be several meV off.", "This is the lowest state found from 16 collinear starts. The list's distances and energies, per Mn, are from rougher runs with fewer k-points, on the structure relaxed from parallel spins. With the two compared states relaxed and with the full k-points, the best other state lies 14.3 meV per Mn higher. The list leaves out further states, from +31 up."]}}